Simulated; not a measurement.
{"formula": "MgMn4P2", "space_group": "Cmmm", "property": "altermagnetism and spin splitting", "method": {"name": "r²SCAN", "program": "dft", "known_error": "Its classing of a given order agreed with a second analysis for all 137 antiferromagnets in our tests, so it is as sure as the calculated order and structure."}, "notes": ["The remaining notes are on the crystal's structure and ground state.", "r²SCAN can give a metal moments that are too large, or that the real one lacks, and can choose the wrong order.", "r²SCAN's large moments on Mn made several metals' volumes over 5% too large in our tests."], "values": {"is_altermagnet": false, "largest_spin_moment_within_a_sphere_μB": 3.33}, "structure": {"cell": {"a": 4.024, "b": 12.859, "c": 4.029}, "sites": [["Mg", "2a", 0, 0, 0], ["Mn", "4i", 0, 0.3162, 0], ["Mn", "4j", 0, 0.1829, 0.5], ["P", "4j", 0, 0.4128, 0.5]], "relaxed_in": "r²SCAN", "starting_structure": "a guess, made by putting other elements into a known structure and scaling its cell"}, "ground_state": {"method": "r²SCAN", "program": "dft", "energy_above_hull_meV_per_atom": 175, "magnetic_order": "antiferromagnetic"}, "notes_on_the_results": {"notes": ["In the calculated order, spins are opposed in all of the Mn1–Mn1 pairs at 2.64 Å and in all of the Mn1–Mn2 pairs at 2.64 Å. An element's sites are numbered as they come in the structure. The real crystal's pattern can be another.", "It isn't an altermagnet, since an inversion takes one spin's atoms to the other's, which makes the two spins' bands the same at every k-point. None of the orders that were searched is one."]}}